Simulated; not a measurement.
{"formula": "Gd3CBr5", "space_group": "P-1", "property": "band gap", "method": {"name": "HSE06, without phonons or spin–orbit coupling", "program": "dft", "known_error": "In our tests on 150 semiconductors to which it gave 1 to 4 eV, HSE06 missed the measured gap by 0.3 eV on average, and was up to about 1 eV too narrow in ionic ones."}, "notes": ["HSE06 with spin–orbit coupling isn't set up here for magnets.", "Coordinates of k are in the reciprocal axes of the conventional cell.", "The remaining notes are on the crystal's structure and ground state.", "r²SCAN+rVV10 can choose the wrong magnetic order, or give one to a crystal that really has none."], "caution": "The crystal's structure or ground state is in some doubt; see the notes after the results.", "values": {"band_gap_eV": 1.01, "gap_type": "indirect", "valence_top_at": "zone-boundary point k = (0.5, −0.5, 0)", "conduction_bottom_at": "zone-boundary point k = (0.5, 0, −0.5)", "least_direct_gap_eV": 1.08, "least_direct_gap_at": "zone-boundary point k = (0.5, −0.5, 0)", "band_gap_with_spin_orbit_eV": null}, "structure": {"cell": {"a": 7.301, "b": 8.792, "c": 8.853, "alpha": 108.08, "beta": 97.12, "gamma": 105.46}, "sites": [["Gd", "2i", 0.0241, 0.2172, 0.4191], ["Gd", "2i", 0.1107, 0.5443, 0.2673], ["Gd", "2i", 0.3972, 0.6535, 0.6997], ["C", "2i", 0.0968, 0.5343, 0.5469], ["Br", "2i", 0.094, 0.876, 0.3162], ["Br", "2i", 0.1746, 0.2261, 0.1358], ["Br", "2i", 0.2613, 0.5852, 0.9684], ["Br", "2i", 0.358, 0.9749, 0.7819], ["Br", "2i", 0.4541, 0.3129, 0.5906]], "relaxed_in": "r²SCAN+rVV10", "starting_structure": "a guess, made by putting other elements into another crystal's structure, and relaxing or resizing it with learned potentials"}, "ground_state": {"method": "r²SCAN+rVV10", "program": "dft", "energy_above_hull_meV_per_atom": 0, "band_gap_eV": 0.57, "magnetic_order": "antiferromagnetic"}, "notes_on_the_results": {"notes": ["The remaining notes are on the crystal's structure and ground state.", "Learned potentials relaxed some other structures of this formula and put them higher, and DFT didn't calculate them, so one may still be lower."]}, "run_times": {"this_property": ["HSE06 single point with band energies (18 atoms, 18 k-points, bands at 6 k-points, spin-polarised): 84 s on 32 vCPUs (Intel Xeon).", "PBEsol+U single point (18 atoms, 8 k-points, spin-polarised): 29 s on 4 vCPUs (Intel Xeon).", "HSE06 single point (18 atoms, 18 k-points, spin-polarised): 57 s on 32 vCPUs (Intel Xeon).", "Together these used 77 vCPU-minutes."]}}